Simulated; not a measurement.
{"formula": "Ba2AgSi", "space_group": "R3m", "property": "magnetic ground state among collinear orders", "method": {"name": "r²SCAN+rVV10", "program": "dft", "known_error": "On metals with no moment on V to Ni or in an f shell in our tests, it told rightly whether a magnet has a net moment or is an antiferromagnet in 4 of 7, gave moments to 7 of 18 that have no magnetic order, and made weak magnets' moments several times too large. Its competing phases and elements may have used any of our builds. Put on one zero, their energies agreed within 0.13 meV per atom in nine of ten, but about one magnetic run in fifty ended in another state."}, "notes": ["The moments are spins alone, and a site's is that within a sphere whose radius is about 0.4 of its atom's shortest bond.", "A label such as Ba1 counts that element's sites, in the structure's order."], "caution": "Some of these results are doubtful; see the notes after them.", "structure": {"cell": {"a": 4.624, "c": 25.619}, "sites": [["Ba", "3a", 0, 0, 0], ["Ba", "3a", 0, 0, 0.1617], ["Ag", "3a", 0, 0, 0.4141], ["Si", "3a", 0, 0, 0.7481]], "relaxed_in": "r²SCAN+rVV10", "starting_structure": "a guess, made by putting other elements into a known structure and scaling its cell"}, "values": {"magnetic_order": "antiferromagnetic", "kind_of_order_is_decided_in_this_method": true, "net_moment_μB_per_formula_unit": 0.0, "site_moments_μB": {"Ba1": [0.02, -0.02], "Ba2": [0.02, -0.02], "Si": [0.01, -0.01]}, "list_of_orders": [{"order": "spins opposed in 1/3 of the Ba2–Si pairs at 3.37 Å and none of the Ba1–Ba2 pairs at 4.15 Å", "energy_meV_per_magnetic_atom": -11.5}, {"order": "the ground state's order (spins opposed in 2/3 of the Ba2–Si pairs at 3.37 Å and all of the Ba1–Ba2 pairs at 4.15 Å)", "energy_meV_per_magnetic_atom": -11.4}, {"order": "parallel spins", "energy_meV_per_magnetic_atom": 0}]}, "ground_state": {"method": "r²SCAN+rVV10", "program": "dft", "energy_above_hull_meV_per_atom": 67}, "notes_on_the_results": {"notes": ["By their coarse meshes of k-points, the list's energies can be several meV off.", "Spins are opposed in 2/3 of the Ba2–Si pairs at 3.37 Å and in 1/3 of the Ba1–Si pairs at 3.39 Å. Each spin is spread over several atoms or lies between them. The spin density's absolute value adds up to 0.67 μB per formula unit, and the moments within atomic spheres, without their signs, to 0.05. The state that counts as parallel spins has a net moment of 0.93 μB per formula unit. DFT often gives a metal weak moments that the real one lacks, so this one's may not be real.", "This is the lowest state found from 13 collinear starts. The list's distances and energies, per Ba or Si atom, are from rougher runs with fewer k-points, on the structure relaxed from parallel spins. With the two compared states relaxed and with the full k-points, this state lies 11.6 meV per Ba or Si atom below parallel spins. Most of the moment lies outside the spheres of the atoms that count as magnetic, so these energies aren't couplings between those atoms' spins. The list leaves out the starts that lost their opposed spins, or that were compared only on other k-points, and some higher states. With the full k-points, the start that is lowest in the list ends 0.2 meV per Ba or Si atom above this order, before either is relaxed.", "In its magnetic order, a distortion strains the crystal by up to 0.4% and shifts atoms by up to 0.02 Å, which is averaged out in the structure that is given."]}}